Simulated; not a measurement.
{"material": "amorphous Ge₂₁As₉Te₄₇.₆Se₂₂.₄", "family": "chalcogenide glasses", "design": {"Ge": 21, "As": 9, "Sb": 0, "Si": 0, "Ga": 0, "chalcogens": {"Te": 68, "Se": 32}}, "nominal_atomic_percent": {"Ge": 21, "As": 9, "Te": 47.6, "Se": 22.4}, "method": "One small cell of this glass, which a learned potential quenched from the melt. r²SCAN-D3 in the DFT code relaxed the atoms without spin, in a cell whose volume the potential had set, and HSE06 was run on the result. A gap lies between a cell's highest filled and lowest empty levels at Γ. The gap without tail states leaves about four orbitals per hundred atoms out of each band. The formation energy is from the elements' crystals, with no correction. The quench is many orders of magnitude faster than any real melt's, and the glass has no hydrogen or pores, so a deposited film may be denser or lighter. This composition may crystallise or unmix when it is really melted. In tests r²SCAN-D3 lowered the potential's resting cells by 20 to 75 meV/atom, so the potential's structures are approximate.", "check_against_measurements": "None of these values has been checked against measurements.", "atoms_in_the_cell": {"As": 8, "Ge": 17, "Se": 18, "Te": 38}, "shows_crystalline_order": false, "formation_energy_ev_per_atom": 0.006, "r2scan_gap_ev": 0.512, "r2scan_gap_without_tail_states_ev": 1.054, "hse06_gap_ev": 0.801, "hse06_gap_without_tail_states_ev": 1.437, "relaxation": {"converged": true, "steps": 8, "energy_change_ev": -1.607, "largest_force_left_ev_per_angstrom": 0.046}, "structure_from_the_learned_potential": {"cubic_cell_side_angstrom": 13.988, "positions_angstrom": {"As": [[3.534, 10.708, 11.361], [11.174, 5.035, 3.635], [11.098, 10.315, 12.168], [5.962, 0.671, 13.449], [10.819, 11.871, 1.733], [5.085, 11.124, 2.37], [3.524, 12.723, 5.772], [5.296, 4.07, 12.715]], "Ge": [[11.109, 13.542, 9.913], [4.466, 8.618, 10.269], [0.012, 0.035, 10.869], [0.095, 3.404, 5.102], [6.932, 2.468, 8.509], [8.415, 2.437, 10.6], [5.589, 0.069, 5.442], [7.52, 3.034, 4.456], [11.119, 2.519, 3.764], [2.053, 10.177, 3.778], [10.036, 10.735, 7.648], [3.747, 11.175, 7.733], [2.352, 6.672, 12.877], [12.949, 5.034, 12.287], [5.812, 9.056, 13.336], [10.737, 7.424, 9.701], [9.031, 5.91, 6.397]], "Se": [[8.417, 3.538, 6.651], [12.251, 2.047, 5.816], [11.929, 0.01, 12.107], [13.189, 12.88, 8.9], [10.234, 8.09, 11.944], [5.124, 5.725, 7.085], [13.562, 4.899, 3.305], [13.974, 6.826, 13.486], [8.308, 9.803, 6.345], [9.009, 1.365, 3.66], [11.342, 5.787, 5.949], [3.64, 12.493, 9.698], [1.029, 8.368, 2.621], [6.236, 2.808, 0.568], [5.266, 2.326, 4.733], [3.326, 4.746, 13.96], [6.211, 7.562, 11.544], [5.665, 11.247, 12.378]], "Te": [[12.362, 1.408, 1.707], [11.999, 9.106, 8.168], [13.623, 10.08, 11.404], [8.369, 6.843, 8.722], [12.617, 8.713, 3.477], [4.515, 9.541, 4.412], [6.941, 13.958, 7.663], [0.464, 11.016, 5.689], [8.375, 0.496, 12.397], [13.218, 13.136, 3.006], [3.396, 8.661, 0.284], [10.912, 12.512, 5.937], [2.693, 12.258, 2.3], [8.46, 11.547, 0.274], [1.103, 4.853, 7.036], [2.231, 0.723, 6.836], [4.679, 3.755, 8.714], [12.479, 5.477, 9.741], [2.547, 6.837, 10.25], [0.406, 11.309, 13.774], [10.506, 1.945, 9.095], [11.696, 9.544, 0.918], [0.734, 3.114, 12.495], [7.418, 5.022, 2.754], [1.865, 13.399, 12.66], [5.661, 9.434, 8.092], [8.841, 4.74, 11.838], [0.72, 2.351, 9.875], [10.859, 4.003, 13.551], [9.765, 10.847, 4.029], [3.136, 5.858, 5.499], [9.193, 11.739, 9.902], [4.608, 1.818, 11.467], [1.85, 1.696, 4.28], [7.758, 7.142, 4.49], [6.734, 12.965, 3.363], [7.684, 9.038, 1.17], [1.71, 9.528, 7.654]]}}, "structure_relaxed_by_dft": {"cubic_cell_side_angstrom": 13.988, "positions_angstrom": {"As": [[3.375, 10.792, 11.442], [11.324, 5.071, 3.488], [11.07, 10.394, 11.902], [5.807, 0.676, 13.342], [10.914, 11.966, 1.773], [4.994, 11.182, 2.276], [3.61, 12.714, 5.797], [5.224, 4.1, 12.813]], "Ge": [[11.091, 13.452, 9.901], [4.306, 8.725, 10.282], [13.895, 13.918, 10.994], [0.226, 3.434, 5.203], [6.891, 2.466, 8.476], [8.48, 2.358, 10.494], [5.745, 13.915, 5.355], [7.604, 2.925, 4.558], [11.257, 2.545, 3.776], [1.958, 10.309, 3.82], [10.072, 10.576, 7.515], [4.017, 11.308, 7.81], [2.297, 6.749, 12.878], [13.051, 4.95, 12.223], [5.609, 9.052, 13.321], [10.804, 7.38, 9.648], [9.008, 5.979, 6.38]], "Se": [[8.484, 3.573, 6.737], [12.321, 2.163, 5.893], [11.776, 13.748, 12.147], [13.161, 12.866, 8.891], [10.124, 8.195, 11.779], [5.029, 5.905, 7.251], [13.707, 4.809, 3.283], [13.969, 6.698, 13.594], [8.22, 9.761, 6.388], [9.152, 1.362, 3.625], [11.308, 5.823, 5.826], [3.666, 12.594, 9.756], [0.963, 8.326, 2.952], [5.865, 2.691, 0.686], [5.361, 2.266, 4.784], [3.386, 4.959, 0.12], [5.994, 7.542, 11.562], [5.587, 11.248, 12.383]], "Te": [[12.698, 1.401, 1.855], [12.079, 8.97, 8.058], [13.577, 9.917, 11.295], [8.431, 6.734, 8.787], [12.547, 8.948, 3.629], [4.436, 9.688, 4.389], [7.245, 0.022, 7.523], [0.496, 11.07, 5.891], [8.225, 0.454, 12.273], [13.13, 12.965, 3.036], [3.098, 8.924, 0.091], [10.915, 12.456, 5.911], [2.611, 12.339, 2.249], [8.392, 11.33, 0.224], [1.054, 5.267, 6.911], [2.494, 0.751, 7.055], [4.748, 3.943, 8.843], [12.399, 5.339, 9.706], [2.459, 6.825, 10.284], [13.966, 11.185, 13.723], [10.526, 1.774, 8.986], [11.652, 9.529, 1.052], [1.156, 3.395, 12.111], [7.889, 4.945, 2.946], [1.629, 13.367, 12.83], [5.855, 9.492, 8.273], [8.896, 4.633, 11.842], [0.455, 2.152, 9.803], [10.938, 4.0, 13.518], [9.738, 10.858, 3.91], [3.265, 5.793, 5.386], [9.272, 11.543, 9.897], [4.411, 1.902, 11.419], [1.986, 1.693, 4.469], [7.618, 7.185, 4.561], [6.728, 13.001, 3.065], [7.5, 8.902, 1.112], [2.069, 9.574, 7.539]]}}, "run_times": ["a learned potential's quench at 0.5 K/ps in LAMMPS, 4 melts to a run, 4 runs (399 to 401 atoms): 6,162 to 6,342 s each on 4 vCPUs (AMD EPYC).", "a learned potential's quench of 6 small cells in LAMMPS (82 atoms): 217 s on 4 vCPUs (AMD EPYC).", "r²SCAN-D3 relaxation, 6 runs (79 to 82 atoms): 153 to 614 s each on 16 vCPUs (Intel Xeon).", "r²SCAN-D3 single point, 6 runs (79 to 82 atoms): 12 to 32 s each on 16 vCPUs (Intel Xeon).", "HSE06 single point, 6 runs (79 to 82 atoms): 40 to 104 s each on 16 vCPUs (AMD EPYC, Intel Xeon)."]}